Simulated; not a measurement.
{"reaction": "MoO(CH3)3Cl + Al(CH3)3 → MoO(CH3)4 + Al(CH3)2Cl", "what": "Exchange of ligands in the gas: Cl on Mo changes places with CH3 on the Al of Al(CH3)3.", "about": "One reaction of two uncharged molecules in the gas. The first is a precursor for atomic layer or chemical vapour deposition, a fragment of one or the product of its earlier exchanges, and the other a co-reactant, etchant, by-product or radical that it may meet. Such reactions run where doses overlap, and are only analogues of those on a surface. The reaction was listed by rule, so the same pair may react faster in another way, and its molecules may never have been made. Each is taken as a monomer, though some, such as BH3 and many of Al's, dimerise. Formulas show which atoms are joined, and no multiple bonds.", "method": {"program": "PySCF 2.15.1, in Gaussian basis sets with density fitting. Elements beyond Kr have scalar-relativistic core potentials, and lighter ones no relativity.", "search": "The learned potential OrbMol-v2 searched each molecule's shapes, conformers and spins. It sought the path from random guesses with the bonds half made, and by drawing the free molecules together, and followed each saddle down on both sides. Isomers of one complex are taken to interconvert freely.", "structures": "The lowest few forms of each molecule and the lowest path's saddles were relaxed in ωB97X-D3(BJ), in def2-TZVP with def2-SVP on C and H. So were that path's intermediates, and the reactants' complex and the deepest one where the potential binds them by over 34 kJ/mol, in one whole spin. That functional also gave the harmonic vibrations (by finite differences), the dipoles, the Mayer bond orders and the Hirshfeld charges, whose free atoms are spherical, spin-restricted Hartree–Fock ones. A structure that is marked as repeated is ωB97X-V's instead, as are its vibrations.", "energies": "Single points on those structures in def2-TZVPD, with no counterpoise correction. ωB97M-V is the main method, and each molecule has the spin that is lowest in it. Open shells are unrestricted, and so is a singlet saddle, pair's complex or molecule with a partly filled d shell, where ωB97X-D3(BJ) finds that lower. Those states were tested for stability only in that functional, from which the others start. The d⁰ molecules of Cr, Ru and Os were tested too, unless a doubt says otherwise, but are taken as open shells only where all four functionals prefer that by 8 kJ/mol or more, since exact exchange favours it. Other singlet molecules are restricted and untested. r²SCAN has no exact exchange, and usually puts barriers too low. Spin–orbit coupling is left out, but for the levels of free O, OH and halogen atoms, which are from separate first-order PBE0 runs in our DFT code.", "CCSD(T)": "On restricted Hartree–Fock orbitals with a frozen core, in def2-TZVPP, plus MP2's change on going to def2-QZVPP. It isn't extrapolated to a complete basis. Transition metals' outer s and p shells, and the d shells of Ga to Br and In to I, are correlated in these valence bases with no counterpoise correction, which overbinds their saddles and complexes (by up to 26 kJ/mol, or 39%, in a few tests in MP2).", "thermal_terms": "Ideal gases at 1 bar, of rigid rotors with unscaled harmonic vibrations, each in one conformer. The entropy of modes under about 100 cm⁻¹ is damped by Grimme's formula. All the methods share these terms.", "rates": "Transition-state theory from the free reactants over each saddle, with Eckart's tunnelling. That is in series with their meeting, as hard spheres 5 Å across, and with the products' parting, by detailed balance with such a meeting (or for a single product, with its falling apart at kT/h). They're forward rates, in the limit of high pressure, with any complex in a steady state. An error of 10 kJ/mol changes one eightfold at 300 °C. The shared entropies' error can be tenfold too, and isn't in the spread."}, "known_errors": ["Against measurements on small molecules, ωB97M-V missed three of our five marks. Its reaction enthalpies are off by 7 kJ/mol on average (8%) in 27 cases with no transition metal, which passed, and by 20 (24%) in 14 with one, which missed. Its 16 rates of abstraction are off threefold on average, which passed. Its 12 other rates are off twentyfold, and their changes between like cases by 106%, which missed. The worst are its only two of transition metals: Ti(NMe2)4 with NH3 is ten million times too slow, for no known reason, and Fe(CO)4 with H2, which changes spin, 20,000 times too fast. Its 20 activation energies are off by 7 kJ/mol (42%), which missed. In that order CCSD(T), which lacks that Ti case, is off by 6%, 16%, elevenfold, eightfold and 21%. Four more cases have no calculated rate. Nearly all the rates are of silanes and germanes, and none is of Mo, W, Ru, Rh or Ir, nor of an exchange between centres, a silylation, an addition to an oxo or a transfer of O.", "In 47 random cases with a rate, most of them small, a separate search from other random starts gave one over ten times higher in 1 (2%), by 300,000 times, and over ten times lower in 2.", "DFT refines only the potential's lowest saddle for a stage, unless that fails. "], "molecules": {"MoO(CH3)3Cl": {"spin": "singlet", "reacting_bonds": ["Mo–Cl 2.28 Å, order 0.99"], "charges_e": ["Mo +0.78"], "dipole_D": 1.3, "symmetry_number": 1}, "Al(CH3)3": {"spin": "singlet", "reacting_bonds": ["Al–C 1.96 Å, order 1.05"], "dipole_D": 0.01, "symmetry_number": 6}, "MoO(CH3)4": {"spin": "singlet", "reacting_bonds": ["Mo–C 2.11 Å, order 1.07"], "charges_e": ["Mo +0.82"], "dipole_D": 2.45, "symmetry_number": 1}, "Al(CH3)2Cl": {"spin": "singlet", "reacting_bonds": ["Al–Cl 2.11 Å, order 1.14"], "charges_e": ["Al +0.58"], "dipole_D": 2.18, "symmetry_number": 2}}, "reaction_enthalpy_at_298_K_kJ_mol": {"ωB97M-V": -0.7, "PW6B95-D3(BJ)": 5.3, "PBE0-D3(BJ)": 4.2, "r²SCAN-D4": 5.6, "CCSD(T)": 8.2, "range": "8.9 kJ/mol, of values near zero", "signs": "too near zero to tell"}, "of_which_zero_point_kJ_mol": -2.0, "reaction_entropy_at_298_K_J_mol_K": 14.2, "ωB97M-V_reaction_free_energy_at_1_bar_kJ_mol": {"100 °C": -6.1, "200 °C": -7.8, "300 °C": -9.6, "400 °C": -11.4}, "paths": [{"whole_spin": "singlet", "tries": 176, "path": "The lowest found. A lower one may exist.", "stages": [{"saddle_between": "the reactants' complex and the products' complex, by descents on the potential, whose saddle is like this one", "imaginary_mode_cm-1": "44i", "enthalpy_over_the_free_reactants_at_298_K_kJ_mol": {"ωB97M-V": -26.4, "PW6B95-D3(BJ)": -31.5, "PBE0-D3(BJ)": -26.9, "r²SCAN-D4": -24.9, "range": "6.6 kJ/mol, 24% of their mean size", "signs": "agree"}, "of_which_zero_point_kJ_mol": 7.7, "entropy_at_298_K_J_mol_K": -192.7, "parting": ["Mo–Cl 2.40 Å, order 0.75", "Al–C 1.99 Å, order 0.94"], "forming": ["Mo–C 3.05 Å, order 0.15", "Al–Cl 2.43 Å, order 0.36"], "charge_on_the_first_reactants_atoms_e": 0.22, "structure_Å": "Mo 0.00 0.00 0.00; C -0.93 -1.46 1.18; H -0.47 -1.18 2.15; H -2.02 -1.42 1.26; H -0.60 -2.47 0.92; C -1.61 -0.85 -1.20; H -1.48 -0.65 -2.27; H -1.70 -1.93 -1.05; H -2.55 -0.37 -0.86; C -0.49 1.43 -1.48; H -1.47 1.91 -1.34; H 0.31 2.16 -1.27; H -0.39 1.08 -2.51; Cl -0.28 1.84 1.51; O 1.24 -0.71 -0.80; Al 1.40 1.00 3.05; C 0.26 0.34 4.51; H -0.33 1.16 4.96; H -0.46 -0.45 4.22; H 0.89 -0.08 5.32; C 2.47 2.63 3.30; H 2.89 3.00 2.36; H 3.31 2.44 3.99; H 1.88 3.45 3.75; C 2.31 -0.38 1.95; H 3.05 -0.65 2.73; H 1.86 -1.34 1.66; H 2.91 0.00 1.11"}], "lowest_complexes_found": [{"what": "the reactants' complex", "enthalpy_over_the_free_reactants_at_298_K_kJ_mol": {"ωB97M-V": -52.1, "PW6B95-D3(BJ)": -60.3, "PBE0-D3(BJ)": -56.5, "r²SCAN-D4": -60.7, "range": "8.6 kJ/mol, 15% of their mean size", "signs": "agree"}, "entropy_at_298_K_J_mol_K": -176.1, "parting": ["Mo–Cl 2.24 Å, order 1.05", "Al–C 1.98 Å, order 1.02"], "forming": ["Mo–C 3.79 Å, order 0.00", "Al–Cl 5.48 Å, order 0.00"], "other_bonds_between_the_two": ["O–Al 2.03 Å, order 0.33"], "charge_on_the_first_reactants_atoms_e": 0.27}]}], "rates": {"°C": [100, 200, 300, 400], "log10_rate_constant_cm3_per_molecule_and_s": {"ωB97M-V": [-12.8, -13.3, -13.7, -13.9], "PW6B95-D3(BJ)": [-12.1, -12.8, -13.2, -13.5], "PBE0-D3(BJ)": [-12.7, -13.3, -13.6, -13.8], "r²SCAN-D4": [-13.0, -13.5, -13.8, -14.0], "range": [0.9, 0.7, 0.6, 0.5]}, "ωB97M-V_log10_chance_per_collision": [-3.3, -3.9, -4.2, -4.5], "ωB97M-V_limited_at_300_°C_by": "a saddle", "ωB97M-V_tunnelling_factor_at_the_highest_saddle": [1.0, 1.0, 1.0, 1.0]}, "doubts": ["Some of these results are doubtful; see the notes after them."], "notes_on_the_results": {"doubts": ["DFT didn't confirm the potential's lowest saddle for a stage of the singlet path, so the one given is from its next, which was up to 39 kJ/mol higher.", "Its highest saddle lies below the free reactants in electronic energy, where transition-state theory overstates the rate. No barrier was sought on the way into the complex before it."]}, "run_times": ["search over shapes, conformers and spins, with the learned potential OrbMol-v2, 4 runs (10 to 18 atoms): 26 to 62 s each on 4 vCPUs (AMD EPYC).", "ωB97X-D3(BJ) relaxations and vibrations, and single points in four functionals, in PySCF, 2 runs (15 to 18 atoms): 472 to 725 s each on 8 vCPUs (AMD EPYC).", "ωB97X-D3(BJ) relaxations and vibrations, and single points in four functionals, in PySCF, 2 runs (10 to 13 atoms): 141 to 320 s each on 4 vCPUs (AMD EPYC).", "search for a reaction's path, with the learned potential OrbMol-v2, 2 runs (28 atoms): 1,931 to 1,940 s each on 16 vCPUs (AMD EPYC).", "ωB97X-D3(BJ) saddle search and vibrations, and single points in four functionals, in PySCF (28 atoms): 14,070 s on 16 vCPUs (AMD EPYC).", "ωB97X-D3(BJ) relaxation of a complex, its vibrations, and single points in four functionals, in PySCF, 2 runs (28 atoms): 2,846 to 2,930 s each on 16 vCPUs (AMD EPYC).", "ωB97X-V relaxation of a complex, its vibrations, and single points in four functionals, in PySCF (28 atoms): 5,396 s on 32 vCPUs (AMD EPYC).", "CCSD(T) in a triple-zeta basis, and MP2 in that and a quadruple-zeta one, in PySCF, 2 runs (15 to 18 atoms): 1,934 to 3,884 s each on 16 vCPUs (AMD EPYC).", "CCSD(T) in a triple-zeta basis, and MP2 in that and a quadruple-zeta one, in PySCF, 2 runs (10 to 13 atoms): 167 to 398 s each on 8 vCPUs (AMD EPYC)."]}